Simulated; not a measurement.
{"property": "segregation of a dopant, solute or vacancy to a planar fault", "host": "Ge", "host_structure": "diamond-cubic", "fault": "coherent twin boundary on (1 1 1)", "guest": "P on a site of Ge, at a charge of +1", "series": ["Guests on sites of Ge at the coherent twin boundary on (1 1 1) in diamond-cubic Ge"], "definition": "A segregation energy is that of the cell with the guest at a site, less that with it at the reference, 7.8 Å from the fault's middle. A negative one means that the fault binds the guest. The cell has a uniform background of opposite charge, and no free carriers. The record is for this charge alone, which needn't be the stable one.", "method": "r²SCAN in VASP 6.6.1, with plane waves and PAW, in a fixed periodic cell of 240 sites, in which the faults lie 16 Å apart and the guest 13.9 Å from its images. The learned potential PET-MAD, which knows no charge, relaxed 20 starts, with the guest or its neighbours pushed off each site. r²SCAN relaxed every atom, from each ideal site, shaken and without symmetry. It took the PAW files Ge and P, and our own optimiser moved the atoms. Any Bader charges are critic2's, on VASP's grid, and any moments are within the PAW spheres. The plane waves had a cutoff of 350 eV, with Gaussian smearing of 0.01 eV, and energies are taken to zero width. The k-mesh was 2×2×1, shifted off Γ. Each final structure was run with and without spin, unless it had closed shells and a gap of over 0.4 eV, and the lower state kept. HSE06 and PBEsol repeated the main sites as single points on r²SCAN's structures, at 350 and 350 eV. The structures were scaled by 1.004 for PBEsol, which brings the pure host to that functional's own volume. HSE06 began from r²SCAN's spin, at the one k-point (¼, ¼, ¼) and with a coarser grid for the orbitals, and its energies add r²SCAN's change from those to its own mesh and grid. There is no spin–orbit coupling, and no vibration or temperature. Neighbours are listed out to 3.00 Å, or to 1.22 times the nearest one's distance if that is more. The clean fault's and the perfect crystal's values are from smaller cells, with their own meshes and cutoffs. VASP's warning BRMIX is harmless where it comes from starting a charged cell with neutral atoms' densities.", "known_errors": "No segregation energy has been checked against a measurement. Wider or longer cells moved ten guests' energies by 0.003 eV (3%) on average, and at most by 0.019. A search with about three times the starts, and harder shakes, changed one of 32 cases drawn at random by over 0.01 eV: an interstitial H, by 0.08. None of those guests had a lone pair. Any checks and tests that are quoted were made in another program, our DFT code, on like cells. On 33 cases in semiconductors, the two programs' segregation energies differed on average by 0.005 eV (2%) in r²SCAN and 0.004 (2%) in HSE06, and at most by 0.04 of 1.5 eV.", "segregation_energy_on_the_site_nearest_the_fault's_middle_eV": {"r2SCAN": -0.018, "HSE06": -0.016, "PBEsol": -0.024}, "agreement": "The methods agree on the sign. They span 0.008, or 41% of their mean size.", "lowest_site_near_the_fault": {"height_ang": -2.06, "segregation_energy_eV": {"r2SCAN": -0.022, "HSE06": -0.019, "PBEsol": -0.025}}, "sites": [{"height_ang": -1.24, "segregation_energy_eV": {"r2SCAN": -0.018, "HSE06": -0.016, "PBEsol": -0.024}, "r2SCAN": {"without_the_guest": {"stacking": "hexagonal", "neighbours_ang": "3 Ge at 2.460, 1 Ge at 2.479"}, "neighbours_ang": "3 Ge at 2.430, 1 Ge at 2.455", "move_off_the_site_ang": 0.01, "bader_charge_e": -0.6, "gap_on_a_mesh_that_misses_the_band_edges_eV": 0.75}}, {"height_ang": -2.06, "segregation_energy_eV": {"r2SCAN": -0.022, "HSE06": -0.019, "PBEsol": -0.025}, "r2SCAN": {"without_the_guest": {"stacking": "cubic", "neighbours_ang": "4 Ge at 2.459"}, "neighbours_ang": "4 Ge at 2.429", "move_off_the_site_ang": 0.0, "bader_charge_e": -0.6, "gap_on_a_mesh_that_misses_the_band_edges_eV": 0.74}}, {"height_ang": -4.52, "segregation_energy_eV": {"r2SCAN": 0.001}, "r2SCAN": {"without_the_guest": {"stacking": "cubic", "neighbours_ang": "4 Ge at 2.458"}, "neighbours_ang": "1 Ge at 2.424, 3 Ge at 2.431", "move_off_the_site_ang": 0.01, "bader_charge_e": -0.6, "gap_on_a_mesh_that_misses_the_band_edges_eV": 0.81}}, {"height_ang": -5.33, "segregation_energy_eV": {"r2SCAN": -0.004}, "r2SCAN": {"without_the_guest": {"stacking": "cubic", "neighbours_ang": "4 Ge at 2.459"}, "neighbours_ang": "4 Ge at 2.432", "move_off_the_site_ang": 0.0, "bader_charge_e": -0.6, "gap_on_a_mesh_that_misses_the_band_edges_eV": 0.82}}, {"height_ang": -7.79, "role": "the reference", "stands_at_eV": 0.0, "r2SCAN": {"without_the_guest": {"stacking": "cubic", "neighbours_ang": "4 Ge at 2.459"}, "neighbours_ang": "4 Ge at 2.431", "move_off_the_site_ang": 0.0, "bader_charge_e": -0.6, "gap_on_a_mesh_that_misses_the_band_edges_eV": 0.8}}], "clean_fault_r2SCAN": {"energy_mJ_per_m2": 33.8, "expansion_along_the_normal_ang": 0.009, "volume_for_each_site_ang3": 22.92}, "perfect_crystal_r2SCAN": {"space_group": "Fd-3m (227)", "unstrained_cell_to_which_the_indices_refer": {"a_ang": 5.68, "b_ang": 5.68, "c_ang": 5.68, "alpha": 90.0, "beta": 90.0, "gamma": 90.0}, "bulk_modulus_at_fixed_shape_and_sites_GPa": 73, "unstrained_gap_on_its_own_denser_mesh_eV": 0.37}, "structures_r2SCAN": {"about": "The atoms are those nearest the guest, in Å from it, with z along the fault's normal.", "cell_ang": [[12.049, -6.957, 0.0], [0.0, 13.913, 0.0], [0.0, 0.0, 32.812]], "at_a_height_of_-1.24_ang": ["P 0.000 0.000 0.000", "Ge 1.984 1.145 -0.809", "Ge -0.002 -2.293 -0.809", "Ge -1.986 1.146 -0.808", "Ge 0.000 0.000 2.455", "Ge 1.986 1.147 -3.279", "Ge 0.000 -2.293 -3.278", "Ge -1.987 1.147 -3.279", "Ge 1.982 3.480 0.022", "Ge 4.005 -0.023 0.022", "Ge -2.023 -3.457 0.022", "Ge 2.022 -3.458 0.022", "Ge -4.006 -0.023 0.022", "Ge -1.984 3.480 0.022", "Ge 2.018 1.165 3.285", "Ge -0.001 -2.333 3.285", "Ge -2.021 1.165 3.285"], "at_the_reference": ["P 0.000 0.000 0.000", "Ge -0.001 -0.001 2.429", "Ge 1.984 1.146 -0.812", "Ge -0.001 -2.292 -0.813", "Ge -1.986 1.146 -0.811", "Ge 1.986 1.146 -3.284", "Ge 0.000 2.331 3.257", "Ge -1.986 1.146 -3.284", "Ge 4.006 -0.020 0.014", "Ge -2.019 -1.166 3.257", "Ge 2.019 -1.166 3.257", "Ge 0.000 -2.293 -3.285", "Ge 1.986 3.480 0.015", "Ge -2.021 -3.460 0.015", "Ge 2.021 -3.460 0.015", "Ge -4.007 -0.021 0.015", "Ge -1.986 3.480 0.015"]}, "run_times": ["r²SCAN relaxation of the perfect crystal, in VASP (2 atoms): 169 s on 16 vCPUs (AMD EPYC).", "r²SCAN relaxation of a fault, with single points of it and of the perfect crystal, in VASP (20 atoms): 282 s on 32 vCPUs (AMD EPYC).", "a search of a guest's sites and forms on the learned potential PET-MAD (240 atoms): 72 s on 16 vCPUs (Intel Xeon).", "r²SCAN runs of the wide cell without a guest, in VASP, 2 runs (240 atoms): 777 to 3,998 s each on 32 vCPUs (AMD EPYC).", "r²SCAN relaxation and single point of a guest at one site, in VASP, 5 runs (240 atoms): 1,820 to 3,553 s each on 32 vCPUs (AMD EPYC, Intel Xeon).", "HSE06 single points on r²SCAN's structures, in VASP, 3 runs (240 atoms): 4,214 to 6,583 s each on 32 vCPUs (AMD EPYC).", "PBEsol search for the perfect crystal's volume, in VASP (2 atoms): 15 s on 16 vCPUs (AMD EPYC).", "PBEsol single points on r²SCAN's structures, in VASP, 3 runs (240 atoms): 507 to 728 s each on 32 vCPUs (AMD EPYC)."]}